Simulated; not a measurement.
{"material": "P2/c YTaO₄(001) on P6₃mc ZnO(11-20)", "family": "junctions of semiconductors and insulators", "design": {"substrate": "ZnO", "film": "YTaO4", "fit": 1}, "method": "One abrupt interface between two stoichiometric slabs in vacuum, at 0 K, with the film strained to the substrate. Indices are on the axes of each space group's standard setting. Each crystal was relaxed beforehand in r²SCAN+rVV10 in VASP. The learned potential PET-MAD ranked its faces and endings, and with D3 chose the arrangement, and but for magnetic metals and some other magnets set the film's thinning and inner displacements and each slab's far face, which DFT holds as they are. r²SCAN+rVV10 in our DFT code (PAW, 480 eV, dipole correction) relaxed up to 6 Å on each side of the interface, and the same atoms of each slab alone, for up to three pairs of endings. The values are those of the pair with the highest work of separation less the cost of its two cuts, which is the potential's less what the bare slabs gain in DFT. Band edges are those of the unstrained bulk crystals in HSE06, plus any spin–orbit shift from r²SCAN in VASP, lined up by the atoms' potentials in each slab's middle, and followed to the interface along any field there.", "check_against_measurements": {"summary": "The valence offsets were compared with published measurements on 103 pairs, whatever face was measured, and the conduction offsets on 40, many of them derived from measured gaps. They were 0.91 and 0.93 eV off (root mean square). Half of the valence offsets were within 0.38 eV, but 19 missed by over 1 eV, and the worst by 3.9 eV. Sorted afterwards, those with a face that is said to be made neutral by a partly filled plane, or with a warning of a field, did no better than predicting no change, and those with a gap of over 6 eV were about 1.2 eV off. The work and the dipole are unchecked. About a fifth of the library was added after this comparison: most of its magnets, ordered alloys and semimetals, every crystal of over 24 atoms, and those with Pr, Nd or a noble gas.", "properties": {"valence offset": {"bar": "missed, with a mean error in a change of 0.92 eV, against a bar of 0.35 and 1.76 for predicting no change", "least_change_taken_as_resolved": "0.95 eV"}, "conduction offset": {"bar": "missed, with a mean error in a change of 0.70 eV, against a bar of 0.35 and 1.42 for predicting no change", "least_change_taken_as_resolved": "0.95 eV"}}}, "warnings": ["Nothing tests how far the two crystals would react in time, or whether this interface could be grown. Other faces, endings or oxygen contents can give very different values."], "caution": "Some of these results are doubtful; see the notes after them.", "substrate": {"formula": "ZnO", "space_group": "P6_3mc", "lattice_lengths_A": [3.232, 3.232, 5.202], "face": "(11-20)", "cells_in_the_ending": 1, "outer_planes_before_relaxing": "Zn₂O₂, Zn₂O₂ at 1.6 Å", "on_the_relaxed_bare_face": "each element's outermost atom lies at a depth of 0.0 Å for O and 0.2 Å for Zn", "hse06_gap_eV": 2.52, "r2scan_rvv10_gap_without_spin_orbit_coupling_eV": 1.19, "spin_orbit_coupling_included": true, "bare_ionisation_energy_eV": 7.15, "bare_electron_affinity_eV": 4.63}, "film": {"formula": "YTaO4", "space_group": "P2/c", "lattice_lengths_A": [5.108, 5.432, 5.293], "face": "(001)", "cells_in_the_ending": 1, "outer_planes_before_relaxing": "O, O at 0.5 Å, YTa at 1.3 Å, O at 2.1 Å (the cut goes through a plane of O₂, and leaves it partly filled, with O)", "on_the_relaxed_bare_face": "each element's outermost atom lies at a depth of 0.0 Å for O, 1.1 Å for Ta and 1.2 Å for Y", "note": "The lattice lengths are the unstrained crystal's, and the bare levels the strained film's.", "hse06_gap_eV": 5.63, "r2scan_rvv10_gap_without_spin_orbit_coupling_eV": 4.56, "spin_orbit_coupling_included": true, "bare_ionisation_energy_eV": 8.75, "bare_electron_affinity_eV": 3.12}, "fit": "1 cell of YTaO₄(001) on 1 of ZnO(11-20), with [100] along [0001], in 29.1 Å² and 98 atoms; the film is strained by +3.1% and +1.8% in the plane and −1.4% along its normal", "values": {"valence_offset_eV": -0.56, "conduction_offset_eV": 2.55, "work_of_separation_J_per_m2": 2.05, "shortest_distance_across_A": 1.93, "interface_dipole_eV": 1.04, "alignment": "straddling (type I), with the lower conduction edge in ZnO and the higher valence edge in ZnO"}, "standard_errors": {}, "definitions": {"valence_offset_eV": "The film's valence edge less the substrate's.", "conduction_offset_eV": "The film's conduction edge less the substrate's.", "work_of_separation_J_per_m2": "The energy to part the interface into two relaxed slabs, with the film still strained.", "shortest_distance_across_A": "The shortest distance between an atom of the substrate and one of the film.", "interface_dipole_eV": "How far joining raises the film's levels against the substrate's, from where a common vacuum level puts them."}, "search": ["the learned potential PET-MAD, with D3's dispersion, relaxed 32 placings, and has a work of separation of 1.98 J/m² for this one", "ZnO ends, before relaxing and in one cell of its face, in Zn₂O₂, Zn₂O₂ at 1.6 Å", "YTaO₄ ends, before relaxing and in one cell of its face, in O, O at 0.5 Å, YTa at 1.3 Å, O at 2.1 Å (the cut goes through a plane of O₂, and leaves it partly filled, with O)"], "other_endings": [], "bonding": "shortest distance across 1.93 Å (O–Zn, the film's atom first); contacts within 1.17 times their covalent radii and 0.7 Å of both atoms' shortest: O–Zn 6.9 per nm² at 1.93–1.95 Å, Ta–O 3.4 per nm² at 2.26 Å, Y–O 3.4 per nm² at 2.30 Å", "structure": {"cell_A": [[5.202, 0.0, 0.0], [0.0, 5.598, 0.0], [0.0, 0.0, 53.76]], "symbols": "Zn Zn O O Zn Zn O O Zn Zn O O Zn Zn O O Zn Zn O O Zn Zn O O Zn Zn O O Zn Zn O O Zn Zn O O Zn Zn O O Zn Zn O O Zn Zn O O Zn Zn O O Zn Zn O O O O Y Ta O O O O Y Ta O O O O Y Ta O O O O Y Ta O O O O Y Ta O O O O Y Ta O O O O Y Ta O O", "substrate_atoms": 56, "positions_from_the_learned_potential_A": [[5.06, 0.71, 7.24], [2.47, 4.9, 7.24], [3.24, 0.98, 6.99], [0.64, 4.63, 6.99], [5.2, 3.69, 8.56], [2.6, 1.91, 8.56], [3.23, 3.76, 8.61], [0.63, 1.84, 8.61], [5.19, 0.92, 10.24], [2.59, 4.68, 10.24], [3.22, 0.95, 10.21], [0.62, 4.65, 10.21], [0.0, 3.73, 11.83], [2.6, 1.87, 11.83], [3.23, 3.73, 11.83], [0.63, 1.87, 11.83], [0.0, 0.93, 13.45], [2.6, 4.66, 13.45], [3.23, 0.93, 13.45], [0.63, 4.66, 13.45], [0.0, 3.73, 15.06], [2.6, 1.87, 15.06], [3.23, 3.73, 15.06], [0.63, 1.87, 15.06], [0.0, 0.93, 16.68], [2.6, 4.66, 16.68], [3.23, 0.93, 16.68], [0.63, 4.66, 16.68], [0.0, 3.73, 18.3], [2.6, 1.87, 18.3], [3.23, 3.73, 18.3], [0.63, 1.87, 18.3], [0.0, 0.93, 19.91], [2.6, 4.66, 19.91], [3.23, 0.93, 19.91], [0.63, 4.66, 19.91], [0.0, 3.73, 21.53], [2.6, 1.87, 21.53], [3.23, 3.73, 21.53], [0.63, 1.87, 21.53], [0.01, 0.94, 23.15], [2.61, 4.67, 23.14], [3.24, 0.94, 23.13], [0.63, 4.67, 23.12], [5.19, 3.72, 24.71], [2.61, 1.89, 24.72], [3.22, 3.75, 24.76], [0.63, 1.86, 24.78], [0.05, 0.92, 26.43], [2.59, 4.71, 26.37], [3.27, 0.96, 26.33], [0.62, 4.65, 26.29], [5.15, 3.68, 27.86], [2.63, 1.93, 27.85], [3.2, 3.87, 28.02], [0.69, 1.86, 28.08], [2.67, 5.41, 46.77], [4.67, 2.23, 46.53], [0.98, 3.88, 45.62], [3.55, 1.02, 45.71], [2.2, 2.16, 44.97], [4.87, 0.05, 44.59], [2.37, 5.06, 44.19], [4.97, 3.06, 43.88], [1.18, 1.25, 43.11], [3.75, 4.27, 43.09], [2.6, 3.04, 42.29], [5.11, 5.02, 41.83], [2.74, 0.14, 41.75], [0.09, 2.05, 41.27], [1.47, 3.88, 40.49], [4.07, 0.86, 40.5], [2.85, 2.05, 39.72], [0.2, 0.17, 39.18], [3.05, 4.98, 39.22], [0.39, 3.1, 38.68], [1.77, 1.27, 37.9], [4.38, 4.29, 37.9], [3.16, 3.11, 37.13], [0.5, 4.99, 36.59], [3.35, 0.17, 36.63], [0.7, 2.05, 36.09], [2.08, 3.88, 35.31], [4.68, 0.86, 35.31], [3.46, 2.05, 34.53], [0.81, 0.15, 34.05], [3.66, 5.0, 34.0], [1.0, 3.08, 33.46], [2.37, 1.28, 32.68], [4.98, 4.32, 32.71], [3.79, 3.05, 31.94], [1.19, 5.17, 31.59], [3.96, 0.01, 31.33], [1.22, 2.15, 30.81], [2.56, 3.9, 30.22], [0.05, 0.89, 30.05], [3.67, 1.71, 29.47], [0.68, 4.95, 29.15]], "relaxed_positions_A": [[5.06, 0.71, 7.24], [2.47, 4.9, 7.24], [3.24, 0.98, 6.99], [0.64, 4.63, 6.99], [5.2, 3.69, 8.56], [2.6, 1.91, 8.56], [3.23, 3.76, 8.61], [0.63, 1.84, 8.61], [5.19, 0.92, 10.24], [2.59, 4.68, 10.24], [3.22, 0.95, 10.21], [0.62, 4.65, 10.21], [0.0, 3.73, 11.83], [2.6, 1.87, 11.83], [3.23, 3.73, 11.83], [0.63, 1.87, 11.83], [0.0, 0.93, 13.45], [2.6, 4.66, 13.45], [3.23, 0.93, 13.45], [0.63, 4.66, 13.45], [0.0, 3.73, 15.06], [2.6, 1.87, 15.06], [3.23, 3.73, 15.06], [0.63, 1.87, 15.06], [0.0, 0.93, 16.68], [2.6, 4.66, 16.68], [3.23, 0.93, 16.68], [0.63, 4.66, 16.68], [0.0, 3.73, 18.3], [2.6, 1.87, 18.3], [3.23, 3.73, 18.3], [0.63, 1.87, 18.3], [0.0, 0.93, 19.91], [2.6, 4.66, 19.91], [3.23, 0.93, 19.91], [0.63, 4.66, 19.91], [0.0, 3.73, 21.53], [2.6, 1.87, 21.53], [3.23, 3.73, 21.53], [0.63, 1.87, 21.53], [0.01, 0.94, 23.15], [2.61, 4.67, 23.14], [3.24, 0.94, 23.13], [0.63, 4.67, 23.12], [5.19, 3.71, 24.71], [2.61, 1.89, 24.72], [3.22, 3.75, 24.76], [0.63, 1.85, 24.79], [0.05, 0.91, 26.43], [2.58, 4.7, 26.38], [3.27, 0.95, 26.33], [0.62, 4.64, 26.29], [5.14, 3.67, 27.86], [2.64, 1.92, 27.86], [3.19, 3.86, 28.03], [0.7, 1.85, 28.08], [2.67, 5.42, 46.77], [4.66, 2.24, 46.53], [0.98, 3.89, 45.61], [3.54, 1.03, 45.7], [2.19, 2.17, 44.97], [4.86, 0.06, 44.59], [2.37, 5.07, 44.19], [4.96, 3.06, 43.88], [1.17, 1.25, 43.11], [3.75, 4.28, 43.08], [2.59, 3.05, 42.29], [5.1, 5.03, 41.83], [2.73, 0.14, 41.74], [0.08, 2.06, 41.27], [1.46, 3.89, 40.49], [4.06, 0.87, 40.49], [2.85, 2.06, 39.72], [0.19, 0.18, 39.18], [3.04, 4.99, 39.22], [0.39, 3.11, 38.68], [1.77, 1.28, 37.9], [4.37, 4.3, 37.9], [3.15, 3.11, 37.12], [0.5, 4.99, 36.59], [3.35, 0.18, 36.62], [0.69, 2.06, 36.09], [2.08, 3.89, 35.31], [4.68, 0.87, 35.31], [3.46, 2.06, 34.53], [0.81, 0.17, 34.04], [3.65, 5.01, 34.0], [1.01, 3.1, 33.45], [2.37, 1.29, 32.68], [4.99, 4.34, 32.71], [3.8, 3.07, 31.94], [1.21, 5.18, 31.58], [3.98, 0.03, 31.34], [1.23, 2.16, 30.81], [2.57, 3.91, 30.24], [0.06, 0.89, 30.03], [3.67, 1.69, 29.47], [0.68, 4.94, 29.15]], "largest_force_eV_per_A": 0.065}, "notes_on_the_results": {"warnings": ["In the slab of YTaO₄, the elements' potentials have shifted from the bulk's by amounts that differ by 0.30 eV, and their mean places its edges.", "YTaO₄'s bare levels, and so the dipole, are those of its partly filled plane, and may be far from a real surface's. So may the line-up, where the crystals hardly bond."]}, "run_times": ["structure search with the learned potential PET-MAD and D3 (98 atoms): 219 s on 16 vCPUs (AMD EPYC).", "r²SCAN+rVV10 potentials and edges of a bulk crystal in our DFT code, 2 runs (4 to 12 atoms): 4 s each on 16 vCPUs (AMD EPYC).", "HSE06 band edges of a bulk crystal in our DFT code, 2 runs (4 to 12 atoms): 12 to 13 s each on 16 vCPUs (AMD EPYC, Intel Xeon).", "r²SCAN+rVV10 relaxation of a slab in our DFT code, 3 runs (42 to 98 atoms): 42 to 194 s each on 16 vCPUs (AMD EPYC, Intel Xeon).", "r²SCAN+rVV10 single point of a slab in our DFT code, 3 runs (42 to 98 atoms): 15 to 56 s each on 16 vCPUs (AMD EPYC)."]}